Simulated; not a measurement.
{"property": "local vibrational modes of a defect", "host": "monoclinic HfO₂", "formula": "HfO2", "defect": "C on a site of O", "symbol": "C_O", "charge": "-2", "space_group_of_the_host": "P2_1/c", "series": ["Local modes of an atom on a site of O in monoclinic HfO₂", "Local modes of C_O in monoclinic HfO₂, by charge", "Local modes of C_O(-2) across hosts"], "method": "Every value is calculated by DFT, and not measured, in the plane-wave PAW program VASP 6.6.1, and is in the meta-GGA r²SCAN unless it's under another method's name. The cell has 96 sites, on the lattice of r²SCAN in our DFT code, with one mean-value k-point, a cutoff of 500 eV and the PAW files C_GW_new, Hf_sv_GW and O_GW_new. Its charge has a uniform background, and its forces no correction for that. Each run began with a rough one in PBEsol, from neutral atoms, whose mismatch in charge can set off a BRMIX warning there. The form and spin that it starts from were the lowest at this charge in HSE06, in a search of many sites, shapes and spins in our DFT code, on an earlier build, in which this charge is stable for some Fermi levels. That leaves out states whose carrier spreads into the host's bands. Such a search misses a lower form in about 4% of cases. r²SCAN relaxed that start, and moved the light atom (C#1) by ±0.02 Å along three axes. The other force constants began as the perfect supercell's in r²SCAN, with guessed springs for new bonds. Those that a local mode needs were then calculated, by further moves along it, until at least 95% of it lay along calculated moves. That analysis is by our own code. To compare methods, the screened hybrid HSE06 and the GGAs PBEsol and RPBE were each set to relax the defect in that cell, and to move it there along the highest of those modes, up to three (only the highest of a degenerate set), allowing for a small change in their shape. All keep that one lattice. Each method's own would change its values. There is no dispersion term, spin–orbit coupling, temperature or zero-point expansion of the lattice.", "lab_check": "For modes of heavier atoms, r²SCAN passed a check against 45 measured lines in semiconductors, with none in an oxide. It found no mode for one. Its harmonic values of the rest were 2.0% off on average and 9% at worst, and its changes between defects in one host were 8% off, with the right sign in 269 of the 270 that were over 3%. HSE06 was about 2% off, and PBEsol and RPBE 3 to 4% too low. Over both H and heavier atoms, 45 isotope shifts were 4.6% off. Most of the measured lines were read in abstracts, reviews and tables, and no mode in a gap of the host's bands was among them.", "known_error": "In 95 defects in oxides, nitrides and other crystals with wide gaps, a cell of about twice this size changed local modes by 0.5% on average and 2.6% at most, but for one that relaxed otherwise. A 2×2×2 k-mesh changed those of about 120 defects by 0.2% on average and 3% at most. Harder PAW files at 950 eV changed 115 defects' modes by 0.5% on average and 7% at most. Moving every atom changed three defects' by at most 0.2%. A mode near a band's edge can count as local in one cell and not in another, and one can be missed if it's weakly localised, above all in a gap, or if it lies mostly on a displaced neighbour. Under 1,000 cm⁻¹ HSE06's values, which come from its forces, are now and then rough. ", "definitions": "A local mode here lies outside the perfect crystal's phonon bands (over 1% above their top, or in a gap and 2.5% clear of them), and has at least 30% of its kinetic energy on the light atoms and their neighbours. The defect's other atoms may have modes of their own, which are given apart, and only where they were calculated and lie over 2% above the bands. The point group is that of the atoms within about 3 Å of the defect, to 0.05 Å. Modes that it makes degenerate are given as one, at their mean, since the cell's shape and its k-points can split them, and can lower the point group too. Wavenumbers are harmonic unless they're called anharmonic, and are for each element's commonest isotope. Whether a mode shows in infrared absorption or Raman scattering isn't calculated. A light atom's force constants and own wavenumbers are with every other atom held, along its three principal axes, and aren't lines of a spectrum. Its quartiles are those of the wavenumbers among which its kinetic energy along that axis is shared once all atoms move. Inside the host's bands these are rough, since they rest mostly on the perfect crystal's force constants, and are no sharp lines. A small v is a vacancy.", "structure_in_r²SCAN": {"shape": "One C lies on a 4-fold site of O, with 4 Hf at 2.09 to 2.15 Å and 3 O at 2.63 to 2.72 Å.", "point_group": "C1", "atoms_Å": {"C#1": "0.000 0.000 0.000", "Hf#2": "0.599 1.429 1.410", "Hf#3": "-1.530 -1.081 0.971", "Hf#4": "1.013 -1.484 -1.118", "Hf#5": "-1.094 0.998 -1.554"}, "largest_force_left_eV/Å": 0.003}, "electrons_in_r²SCAN": {"net_spin_μB": 0, "least_gap_within_one_spin_at_the_k_point_eV": 3.19, "energies_of_other_net_spins_above_it_unrelaxed_eV": {"2 μB": 3.3}}, "top_of_the_host's_phonon_bands_in_r²SCAN": "820 cm⁻¹, from the force constants of a perfect cell of 144 sites. Those lack the long-range field of the longest longitudinal optical waves, which may lie higher, or in a gap. Without that field a gap among the optical bands can also close, and a mode in it then isn't listed.", "local_modes": [{"r²SCAN_wavenumber_cm⁻¹": 864, "degeneracy": 1, "lies": "5% above the host's phonon bands, but so near them that the longest longitudinal optical waves, which the cell lacks, may reach it", "shares_of_its_kinetic_energy": {"C#1": 0.78}, "moves_for_a_longest_of_1": {"C#1": "0.01 -0.68 -0.74"}, "changes_of_bonds_with_those_moves": {"C#1–Hf#2": 0.98, "C#1–Hf#4": -0.88, "C#1–Hf#5": -0.22}, "isotopes_in_r²SCAN": [{"change": "¹³C in place of ¹²C at C#1", "wavenumber_cm⁻¹": 838, "shift_cm⁻¹": -25.5}], "by_method_cm⁻¹": {"r²SCAN": 864, "HSE06": 863, "PBEsol": 841, "RPBE": 863}, "methods'_range_as_%_of_their_mean": 2.6}], "light_atoms_in_r²SCAN": [{"atom": "C#1", "neighbours_Å": {"Hf#2": 2.095, "Hf#3": 2.11, "Hf#4": 2.116, "Hf#5": 2.147}, "principal_axes": [{"axis": "-0.02 0.69 0.73", "force_constant_eV/Å²": 29.0, "own_wavenumber_cm⁻¹": 810, "quartiles_cm⁻¹": [860, 860, 860]}, {"axis": "0.50 0.63 -0.59", "force_constant_eV/Å²": 21.3, "own_wavenumber_cm⁻¹": 694, "quartiles_cm⁻¹": [630, 720, 790]}, {"axis": "0.86 -0.36 0.36", "force_constant_eV/Å²": 19.0, "own_wavenumber_cm⁻¹": 656, "quartiles_cm⁻¹": [590, 640, 760]}]}], "bonds_by_method_Å": {"mean from C#1 to Hf#2, Hf#3, Hf#4 and Hf#5": {"r²SCAN": 2.117, "HSE06": 2.114, "PBEsol": 2.117, "RPBE": 2.114}}, "host_crystal": {"primitive_cell_Å": ["5.1136 0.0000 -0.0068", "0.0000 5.1816 0.0000", "-0.8647 0.0000 5.2237"], "supercell_matrices": {"96 sites": [[0, 0, -2], [2, 0, 1], [-1, -2, 0]]}}, "run_times": ["r²SCAN relaxation, force constants and local modes, in VASP, in the small cell (96 atoms): 1,413 s on 16 vCPUs (AMD EPYC).", "HSE06 relaxation and displacements, in VASP, in the small cell (96 atoms): 2,858 s on 32 vCPUs (AMD EPYC).", "PBEsol relaxation and displacements, in VASP, in the small cell (96 atoms): 1,091 s on 16 vCPUs (AMD EPYC).", "RPBE relaxation and displacements, in VASP, in the small cell (96 atoms): 995 s on 16 vCPUs (AMD EPYC).", "r²SCAN single point at another spin, in VASP, in the small cell (96 atoms): 165 s on 32 vCPUs (AMD EPYC)."]}